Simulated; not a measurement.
{"material": "Cmc2₁ Rb₂S₃(100) on Pnma BaCu₂S₂(100)", "family": "junctions of semiconductors and insulators", "design": {"substrate": "BaCu2S2", "film": "Rb2S3", "fit": 1}, "method": "One abrupt interface between two stoichiometric slabs in vacuum, at 0 K, with the film strained to the substrate. Indices are on the axes of each space group's standard setting. Each crystal was relaxed beforehand in r²SCAN+rVV10 in VASP. The learned potential PET-MAD ranked its faces and endings, and with D3 chose the arrangement, and but for magnetic metals and some other magnets set the film's thinning and inner displacements and each slab's far face, which DFT holds as they are. r²SCAN+rVV10 in our DFT code (PAW, 480 eV, dipole correction) relaxed up to 6 Å on each side of the interface, and the same atoms of each slab alone, for up to three pairs of endings. The values are those of the pair with the highest work of separation less the cost of its two cuts, which is the potential's less what the bare slabs gain in DFT. Band edges are those of the unstrained bulk crystals in HSE06, plus any spin–orbit shift from r²SCAN in VASP, lined up by the atoms' potentials in each slab's middle, and followed to the interface along any field there.", "check_against_measurements": {"summary": "The valence offsets were compared with published measurements on 103 pairs, whatever face was measured, and the conduction offsets on 40, many of them derived from measured gaps. They were 0.91 and 0.93 eV off (root mean square). Half of the valence offsets were within 0.38 eV, but 19 missed by over 1 eV, and the worst by 3.9 eV. Sorted afterwards, those with a face that is said to be made neutral by a partly filled plane, or with a warning of a field, did no better than predicting no change, and those with a gap of over 6 eV were about 1.2 eV off. The work and the dipole are unchecked. About a fifth of the library was added after this comparison: most of its magnets, ordered alloys and semimetals, every crystal of over 24 atoms, and those with Pr, Nd or a noble gas.", "properties": {"valence offset": {"bar": "missed, with a mean error in a change of 0.92 eV, against a bar of 0.35 and 1.76 for predicting no change", "least_change_taken_as_resolved": "0.95 eV"}, "conduction offset": {"bar": "missed, with a mean error in a change of 0.70 eV, against a bar of 0.35 and 1.42 for predicting no change", "least_change_taken_as_resolved": "0.95 eV"}}}, "warnings": ["Nothing tests how far the two crystals would react in time, or whether this interface could be grown. Other faces, endings or oxygen contents can give very different values."], "caution": "Some of these results are doubtful; see the notes after them.", "substrate": {"formula": "BaCu2S2", "space_group": "Pnma", "lattice_lengths_A": [9.189, 4.003, 10.32], "face": "(100)", "cells_in_the_ending": 1, "outer_planes_before_relaxing": "Cu₂, S at 0.6 Å, S at 0.9 Å, Cu₂ at 1.4 Å", "on_the_relaxed_bare_face": "each element's outermost atom lies at a depth of 0.0 Å for Cu, 0.2 Å for S and 2.7 Å for Ba", "hse06_gap_eV": 2.03, "r2scan_rvv10_gap_without_spin_orbit_coupling_eV": 1.29, "spin_orbit_coupling_included": true, "bare_ionisation_energy_eV": 5.66, "bare_electron_affinity_eV": 3.63}, "film": {"formula": "Rb2S3", "space_group": "Cmc2_1", "lattice_lengths_A": [7.463, 10.368, 7.638], "face": "(100)", "cells_in_the_ending": 1, "outer_planes_before_relaxing": "S₂, Rb₄S₂ at 1.7 Å", "on_the_relaxed_bare_face": "each element's outermost atom lies at a depth of 0.0 Å for S and 1.3 Å for Rb", "note": "The lattice lengths are the unstrained crystal's, and the bare levels the strained film's.", "hse06_gap_eV": 2.4, "r2scan_rvv10_gap_without_spin_orbit_coupling_eV": 1.59, "spin_orbit_coupling_included": true, "bare_ionisation_energy_eV": 5.3, "bare_electron_affinity_eV": 2.9}, "fit": "1 cell of Rb₂S₃(100) on 2 of BaCu₂S₂(100), with [001] along [010], in 82.6 Å² and 150 atoms; the film is strained by +4.8% and −0.5% in the plane and −1.4% along its normal", "values": {"valence_offset_eV": -0.1, "conduction_offset_eV": 0.27, "work_of_separation_J_per_m2": 0.83, "shortest_distance_across_A": 2.14, "interface_dipole_eV": -0.46, "alignment": "between types I and II, as the two valence edges are nearly level"}, "standard_errors": {}, "definitions": {"valence_offset_eV": "The film's valence edge less the substrate's.", "conduction_offset_eV": "The film's conduction edge less the substrate's.", "work_of_separation_J_per_m2": "The energy to part the interface into two relaxed slabs, with the film still strained.", "shortest_distance_across_A": "The shortest distance between an atom of the substrate and one of the film.", "interface_dipole_eV": "How far joining raises the film's levels against the substrate's, from where a common vacuum level puts them."}, "search": ["the learned potential PET-MAD, with D3's dispersion, relaxed 30 placings of 3 pairs of endings, and has a work of separation of 0.88 J/m² for this one", "BaCu₂S₂ ends, before relaxing and in one cell of its face, in Cu₂, S at 0.6 Å, S at 0.9 Å, Cu₂ at 1.4 Å", "Rb₂S₃ ends, before relaxing and in one cell of its face, in S₂, Rb₄S₂ at 1.7 Å"], "other_endings": ["in the same DFT with BaCu₂S₂ ending in S, Ba₂ at 0.9 Å, S at 1.7 Å, Cu₂ at 2.5 Å, which ranks 0.21 J/m² behind: valence offset −1.14 eV, conduction offset −0.78 eV, dipole +0.37 eV and work of separation 0.62 J/m², with a bare ionisation energy of 3.78 eV for BaCu₂S₂ and S–Ba nearest across (its joined cell's furthest atom, of S, moved 0.60 Å; less sure, for a field in a slab)", "in the same DFT with BaCu₂S₂ ending in Ba, S at 0.8 Å, Cu₂ at 1.6 Å, S at 2.0 Å (the cut goes through a plane of Ba₂, and leaves it partly filled, with Ba), which ranks 0.26 J/m² behind: valence offset −1.36 eV, conduction offset −1.00 eV, dipole +0.47 eV and work of separation 0.57 J/m², with a bare ionisation energy of 3.46 eV for BaCu₂S₂ and S–Cu nearest across (its joined cell's furthest atom, of S, moved 1.56 Å; less sure, for charge in r²SCAN's own bands and a rearranged joined cell)"], "bonding": "shortest distance across 2.14 Å (S–Cu, the film's atom first); contacts within 1.17 times their covalent radii and 0.7 Å of both atoms' shortest: S–Cu 4.8 per nm² at 2.14–2.49 Å, Rb–Cu 4.8 per nm² at 3.37–4.11 Å, Rb–S 4.8 per nm² at 3.42–3.62 Å", "structure": {"cell_A": [[8.006, 0.0, 0.0], [0.0, 10.32, 0.0], [0.0, 0.0, 56.0]], "symbols": "S Ba Ba S Cu Cu S S Cu Cu S Ba Ba S Cu Cu S S Cu Cu S Ba Ba S Cu Cu S S Cu Cu S Ba Ba S Cu Cu S S Cu Cu S Ba Ba S Cu Cu S S Cu Cu S Ba Ba S Cu Cu S S Cu Cu S Ba Ba S Cu Cu S S Cu Cu S Ba Ba S Cu Cu S S Cu Cu S Ba Ba S Cu Cu S S Cu Cu S Ba Ba S Cu Cu S S Cu Cu S S Rb Rb Rb Rb S S S S S S Rb Rb Rb Rb S S S S S S Rb Rb Rb Rb S S S S S S Rb Rb Rb Rb S S S S S S Rb Rb Rb Rb S S S S", "substrate_atoms": 100, "positions_from_the_learned_potential_A": [[3.0, 4.75, 7.49], [1.0, 6.8, 8.19], [3.0, 1.93, 8.51], [1.0, 9.92, 9.05], [2.99, 4.75, 9.81], [3.0, 9.12, 9.95], [1.0, 3.42, 10.49], [3.0, 6.9, 10.76], [1.0, 1.11, 11.1], [0.99, 5.64, 11.37], [3.0, 0.4, 12.03], [1.0, 8.5, 12.77], [3.0, 3.33, 12.97], [1.0, 5.58, 13.73], [3.0, 0.45, 14.42], [3.0, 6.32, 14.66], [1.0, 1.73, 15.0], [3.0, 8.59, 15.35], [1.0, 4.0, 15.69], [1.0, 9.87, 15.93], [3.0, 4.74, 16.62], [1.0, 6.99, 17.38], [3.0, 1.83, 17.56], [1.0, 9.9, 18.33], [3.0, 4.71, 19.02], [3.0, 9.16, 19.26], [1.0, 3.43, 19.59], [3.0, 6.89, 19.95], [1.0, 1.16, 20.28], [1.0, 5.61, 20.52], [3.0, 0.42, 21.22], [1.0, 8.49, 21.98], [3.0, 3.33, 22.16], [1.0, 5.58, 22.92], [3.0, 0.45, 23.61], [3.0, 6.32, 23.85], [1.0, 1.73, 24.19], [3.0, 8.59, 24.54], [0.98, 3.94, 24.91], [0.98, 9.89, 25.15], [2.99, 4.72, 25.76], [1.03, 6.98, 26.45], [3.05, 1.82, 26.6], [0.99, 9.91, 27.57], [3.03, 4.67, 28.15], [3.04, 9.06, 28.5], [0.96, 3.4, 28.84], [3.0, 6.82, 29.18], [1.47, 1.23, 29.17], [1.02, 5.71, 29.25], [7.0, 4.75, 7.49], [5.0, 6.8, 8.19], [7.01, 1.93, 8.51], [5.0, 9.92, 9.05], [6.99, 4.75, 9.81], [7.0, 9.12, 9.95], [5.01, 3.42, 10.49], [7.0, 6.9, 10.76], [5.0, 1.11, 11.1], [4.99, 5.64, 11.37], [7.0, 0.4, 12.03], [5.0, 8.5, 12.77], [7.01, 3.33, 12.97], [5.0, 5.58, 13.73], [7.01, 0.45, 14.42], [7.01, 6.32, 14.66], [5.0, 1.73, 15.0], [7.01, 8.59, 15.35], [5.0, 4.0, 15.69], [5.0, 9.87, 15.93], [7.01, 4.74, 16.62], [5.0, 6.99, 17.38], [7.01, 1.83, 17.56], [5.0, 9.9, 18.33], [7.01, 4.71, 19.02], [7.01, 9.16, 19.26], [5.0, 3.43, 19.59], [7.01, 6.89, 19.95], [5.0, 1.16, 20.28], [5.0, 5.61, 20.52], [7.01, 0.42, 21.22], [5.0, 8.49, 21.98], [7.01, 3.33, 22.16], [5.0, 5.58, 22.92], [7.01, 0.45, 23.61], [7.01, 6.32, 23.85], [5.0, 1.73, 24.19], [7.01, 8.59, 24.54], [5.01, 3.98, 24.86], [5.01, 9.8, 25.19], [7.0, 4.72, 25.79], [4.98, 6.91, 26.61], [6.97, 1.82, 26.8], [4.99, 9.89, 27.59], [7.02, 4.66, 28.18], [7.0, 9.0, 28.18], [4.98, 3.51, 28.76], [7.06, 6.87, 29.01], [4.1, 1.79, 29.69], [5.13, 5.69, 29.76], [7.14, 5.14, 48.51], [3.13, 0.82, 48.51], [4.41, 8.8, 46.66], [0.4, 7.47, 46.66], [6.03, 2.13, 47.19], [2.04, 3.82, 47.2], [1.95, 0.6, 46.83], [5.94, 5.35, 46.84], [3.04, 1.31, 45.18], [7.04, 4.65, 45.19], [7.03, 9.96, 44.94], [3.02, 6.32, 44.94], [4.33, 3.72, 43.24], [0.32, 2.23, 43.24], [6.04, 7.1, 43.24], [2.04, 9.18, 43.24], [1.85, 5.95, 43.24], [5.85, 10.32, 43.24], [3.01, 6.44, 41.57], [7.0, 9.84, 41.57], [7.01, 4.68, 41.22], [3.0, 1.28, 41.23], [4.33, 8.88, 39.56], [0.32, 7.39, 39.56], [6.04, 1.94, 39.56], [2.04, 4.02, 39.56], [1.85, 0.79, 39.56], [5.85, 5.16, 39.56], [3.01, 1.28, 37.89], [7.0, 4.68, 37.89], [7.01, 9.84, 37.54], [3.0, 6.44, 37.55], [4.22, 3.76, 36.04], [0.36, 2.32, 35.9], [6.23, 6.96, 35.6], [2.06, 9.18, 35.88], [1.75, 5.97, 35.95], [5.93, 10.31, 35.82], [2.91, 6.35, 34.25], [7.2, 10.02, 34.16], [7.93, 4.61, 33.5], [3.2, 1.37, 33.88], [4.46, 8.92, 32.74], [0.5, 7.61, 32.02], [6.97, 2.13, 31.47], [2.7, 3.96, 31.83], [1.88, 0.68, 32.49], [5.89, 4.49, 33.25], [2.93, 0.2, 30.51], [5.3, 6.01, 31.98]], "relaxed_positions_A": [[3.0, 4.75, 7.49], [1.0, 6.8, 8.19], [3.0, 1.93, 8.51], [1.0, 9.92, 9.05], [2.99, 4.75, 9.81], [3.0, 9.12, 9.95], [1.0, 3.42, 10.49], [3.0, 6.9, 10.76], [1.0, 1.11, 11.1], [0.99, 5.64, 11.37], [3.0, 0.4, 12.03], [1.0, 8.5, 12.77], [3.0, 3.33, 12.97], [1.0, 5.58, 13.73], [3.0, 0.45, 14.42], [3.0, 6.32, 14.66], [1.0, 1.73, 15.0], [3.0, 8.59, 15.35], [1.0, 4.0, 15.69], [1.0, 9.87, 15.93], [3.0, 4.74, 16.62], [1.0, 6.99, 17.38], [3.0, 1.83, 17.56], [1.0, 9.9, 18.33], [3.0, 4.71, 19.02], [3.0, 9.16, 19.26], [1.0, 3.43, 19.59], [3.0, 6.89, 19.95], [1.0, 1.16, 20.28], [1.0, 5.61, 20.52], [3.0, 0.42, 21.22], [1.0, 8.49, 21.98], [3.0, 3.33, 22.16], [1.0, 5.58, 22.92], [3.0, 0.45, 23.61], [3.0, 6.32, 23.85], [1.0, 1.73, 24.19], [3.0, 8.59, 24.54], [0.98, 3.96, 24.88], [0.98, 9.88, 25.14], [2.99, 4.72, 25.77], [1.02, 6.98, 26.47], [3.04, 1.82, 26.62], [0.99, 9.9, 27.59], [3.03, 4.68, 28.17], [3.03, 9.04, 28.52], [0.95, 3.41, 28.83], [3.01, 6.82, 29.21], [1.48, 1.27, 29.19], [1.03, 5.71, 29.26], [7.0, 4.75, 7.49], [5.0, 6.8, 8.19], [7.01, 1.93, 8.51], [5.0, 9.92, 9.05], [6.99, 4.75, 9.81], [7.0, 9.12, 9.95], [5.01, 3.42, 10.49], [7.0, 6.9, 10.76], [5.0, 1.11, 11.1], [4.99, 5.64, 11.37], [7.0, 0.4, 12.03], [5.0, 8.5, 12.77], [7.01, 3.33, 12.97], [5.0, 5.58, 13.73], [7.01, 0.45, 14.42], [7.01, 6.32, 14.66], [5.0, 1.73, 15.0], [7.01, 8.59, 15.35], [5.0, 4.0, 15.69], [5.0, 9.87, 15.93], [7.01, 4.74, 16.62], [5.0, 6.99, 17.38], [7.01, 1.83, 17.56], [5.0, 9.9, 18.33], [7.01, 4.71, 19.02], [7.01, 9.16, 19.26], [5.0, 3.43, 19.59], [7.01, 6.89, 19.95], [5.0, 1.16, 20.28], [5.0, 5.61, 20.52], [7.01, 0.42, 21.22], [5.0, 8.49, 21.98], [7.01, 3.33, 22.16], [5.0, 5.58, 22.92], [7.01, 0.45, 23.61], [7.01, 6.32, 23.85], [5.0, 1.73, 24.19], [7.01, 8.59, 24.54], [5.01, 3.99, 24.85], [5.02, 9.82, 25.18], [7.0, 4.72, 25.79], [4.98, 6.93, 26.62], [6.98, 1.82, 26.81], [4.99, 9.88, 27.61], [7.01, 4.67, 28.2], [7.0, 9.02, 28.22], [4.98, 3.51, 28.77], [7.06, 6.88, 29.03], [4.08, 1.8, 29.71], [5.12, 5.7, 29.75], [7.14, 5.14, 48.5], [3.13, 0.82, 48.5], [4.42, 8.8, 46.66], [0.41, 7.48, 46.65], [6.04, 2.13, 47.19], [2.04, 3.82, 47.19], [1.95, 0.6, 46.82], [5.95, 5.35, 46.83], [3.05, 1.31, 45.18], [7.04, 4.66, 45.18], [7.03, 9.96, 44.93], [3.03, 6.32, 44.94], [4.34, 3.72, 43.23], [0.33, 2.23, 43.23], [6.04, 7.1, 43.23], [2.05, 9.18, 43.23], [1.86, 5.96, 43.23], [5.85, 10.32, 43.23], [3.02, 6.44, 41.57], [7.01, 9.84, 41.56], [7.02, 4.68, 41.22], [3.01, 1.28, 41.22], [4.34, 8.88, 39.55], [0.33, 7.39, 39.55], [6.04, 1.94, 39.55], [2.05, 4.02, 39.55], [1.86, 0.8, 39.55], [5.85, 5.16, 39.55], [3.02, 1.28, 37.88], [7.01, 4.68, 37.88], [7.02, 9.84, 37.54], [3.01, 6.44, 37.54], [4.22, 3.75, 36.05], [0.38, 2.33, 35.91], [6.24, 6.96, 35.6], [2.04, 9.18, 35.89], [1.75, 5.97, 35.94], [5.93, 10.31, 35.81], [2.92, 6.33, 34.24], [7.22, 10.03, 34.17], [7.92, 4.59, 33.52], [3.16, 1.38, 33.89], [4.46, 8.93, 32.77], [0.52, 7.56, 32.04], [6.99, 2.19, 31.47], [2.73, 3.99, 31.84], [1.86, 0.68, 32.49], [5.87, 4.51, 33.29], [2.91, 0.21, 30.53], [5.34, 6.03, 31.97]], "largest_force_eV_per_A": 0.024}, "notes_on_the_results": {"warnings": ["The joined cell has rearranged, moving an atom of S in Rb₂S₃ by 2.6 Å, and another search could end elsewhere.", "The crystals have begun to react or mix, and the values include that. These atoms have lost at least half of their shortest bonds to their own crystal, and are bonded to the other: 1 Cu of BaCu₂S₂ (from S to S)."]}, "run_times": ["structure search with the learned potential PET-MAD and D3 (150 atoms): 310 s on 16 vCPUs (AMD EPYC).", "r²SCAN+rVV10 potentials and edges of a bulk crystal in our DFT code, 2 runs (10 to 20 atoms): 8 to 9 s each on 16 vCPUs (AMD EPYC).", "HSE06 band edges of a bulk crystal in our DFT code (20 atoms): 9 s on 60 vCPUs (AMD EPYC).", "HSE06 band edges of a bulk crystal in our DFT code (10 atoms): 13 s on 16 vCPUs (AMD EPYC).", "r²SCAN+rVV10 relaxation of a slab in our DFT code, 7 runs (50 to 150 atoms): 32 to 400 s each on 16 vCPUs (AMD EPYC, Intel Xeon).", "r²SCAN+rVV10 single point of a slab in our DFT code, 7 runs (50 to 150 atoms): 31 to 697 s each on 16 vCPUs (AMD EPYC, Intel Xeon)."]}